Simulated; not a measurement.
{"formula": "Cs4InAsCl12", "space_group": "P4/mmm", "property": "Bader charges", "method": {"name": "r²SCAN+rVV10, with Bader's analysis of the density", "program": "our DFT code", "known_error": "In our tests on over 100 crystals, our DFT code's and VASP's mean charges of an element differed by 0.01 e in the median, and by about 0.3 e at most, in perchlorates, where our DFT code's match a calculation with all the electrons."}, "notes": ["Sites are numbered by element in the order of the structure's list, and are given only where an element's atoms differ by 0.05 e or more.", "A Bader charge is not an oxidation state: in a salt it's usually smaller, and in an alloy it also counts how the atoms share the space.", "Our own script averages the atoms' charges, and gives any maximum of the density on a bond between two like atoms of a non-metal or metalloid to those atoms."], "caution": "The crystal's structure or ground state is in some doubt; see the notes after the results.", "structure": {"cell": {"a": 7.293, "c": 9.978}, "sites": [["Cs", "4i", 0, 0.5, 0.2345], ["In", "1a", 0, 0, 0], ["As", "1d", 0.5, 0.5, 0.5], ["Cl", "2g", 0, 0, 0.2567], ["Cl", "2h", 0.5, 0.5, 0.2731], ["Cl", "4j", 0.2448, 0.2448, 0], ["Cl", "4k", 0.279, 0.279, 0.5]], "relaxed_in": "r²SCAN+rVV10", "starting_structure": "a guess, made by putting other elements into another crystal's structure, and relaxing or resizing it with learned potentials"}, "values": {"mean_charges_e": {"Cs": 0.87, "In": 1.72, "As": 1.83, "Cl": -0.59}, "charges_of_unlike_sites_e": {"Cl1": -0.71, "Cl2": -0.45, "Cl3": -0.71, "Cl4": -0.47}, "mean_basin_volumes_Å3": {"Cs": 35.2, "In": 13.5, "As": 9.7, "Cl": 30.4}}, "ground_state": {"method": "r²SCAN+rVV10", "program": "our DFT code", "energy_above_hull_meV_per_atom": 0, "magnetic_order": "none"}, "notes_on_the_results": {"notes": ["The remaining notes are on the crystal's structure and ground state.", "At its size, the gap in r²SCAN+rVV10 is typically 20 to 40% too narrow, by our tests, and can be under half the real one."]}, "run_times": {"this_property": ["Our DFT code, r²SCAN+rVV10 single point with Bader charges (18 atoms, 72 k-points): 86 s on 4 vCPUs (Intel Xeon)."]}}